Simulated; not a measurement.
{"reaction": "HfI4 + Si(OSiH3)3 → HfI3 + SiI(OSiH3)3", "site": "Si(OSiH3)3 stands for an E′ centre, which is a threefold Si with an unpaired electron. The surface is silica.", "what": "Abstraction. It breaks Hf–I, and makes Si–I.", "about": "In area-selective deposition, unwanted growth often starts at a few sites or flaws of the surface that should stay bare. This is one first reaction at such a site, of a precursor, a fragment of one, an inhibitor, a co-reactant or a by-product. The second reactant is a small molecule that stands for one site of a surface, and its other groups only cap the bonds that would go on into the solid. It's free in the gas, so it lacks the solid's stiffness, crowding and neighbouring sites, and a cap that bends round and binds can set a value or a trend. Each molecule is taken as a monomer, though some dimerise, as many of Al's do. The entropies and rates are those of two free molecules, so they don't give a chance of sticking to a surface. The reaction was listed by rule, so the same pair may react faster in another way, and its molecules may never have been made. A complex may be held by a cap, and needn't be the lowest. Formulas show which atoms were joined at the start, and no multiple bonds.", "method": {"program": "PySCF 2.15.1, in Gaussian basis sets with density fitting. Elements beyond Kr have scalar-relativistic core potentials, and lighter ones no relativity.", "search": "The learned potential OrbMol-v2 searched each molecule's shapes, conformers and spins. It sought the path from random guesses with the bonds half made, and by drawing the free molecules together, and followed each saddle down on both sides. Isomers of one complex are taken to interconvert freely.", "structures": "The lowest few forms of each molecule and the lowest path's saddles were relaxed in ωB97X-D3(BJ), in def2-TZVP with def2-SVP on C and H. So were that path's intermediates, and the reactants' complex and the deepest one where the potential binds them by over 34 kJ/mol, in one whole spin. That functional also gave the harmonic vibrations (by finite differences), the dipoles, the Mayer bond orders and the Hirshfeld charges, whose free atoms are spherical, spin-restricted Hartree–Fock ones.", "energies": "Single points on those structures in def2-TZVPD, with no counterpoise correction. ωB97M-V is the main method, and each molecule has the spin that is lowest in it. Open shells are unrestricted, and so is a singlet saddle, pair's complex or molecule with a partly filled d shell, where ωB97X-D3(BJ) finds that lower. Those states were tested for stability only in that functional, from which the others start. The d⁰ molecules of Cr, Ru and Os were tested too, unless a doubt says otherwise, but are taken as open shells only where all four functionals prefer that by 8 kJ/mol or more, since exact exchange favours it. Other singlet molecules are restricted and untested. r²SCAN has no exact exchange, and usually puts barriers too low. Spin–orbit coupling is left out, but for the levels of free O, OH and halogen atoms, which are from separate first-order PBE0 runs in our DFT code.", "CCSD(T)": "On restricted Hartree–Fock orbitals with a frozen core, in def2-TZVPP, plus MP2's change on going to def2-QZVPP. It isn't extrapolated to a complete basis. Transition metals' outer s and p shells, and the d shells of Ga to Br and In to I, are correlated in these valence bases with no counterpoise correction, which overbinds their saddles and complexes (by up to 26 kJ/mol, or 39%, in a few tests in MP2).", "thermal_terms": "Ideal gases at 1 bar, of rigid rotors with unscaled harmonic vibrations, each in one conformer. The entropy of modes under about 100 cm⁻¹ is damped by Grimme's formula. All the methods share these terms.", "rates": "Transition-state theory from the free reactants over each saddle, with Eckart's tunnelling. That is in series with their meeting, as hard spheres 5 Å across, and with the products' parting, by detailed balance with such a meeting (or for a single product, with its falling apart at kT/h). They're forward rates, in the limit of high pressure, with any complex in a steady state. An error of 10 kJ/mol changes one eightfold at 300 °C. The shared entropies' error can be tenfold too, and isn't in the spread."}, "known_errors": ["Against measurements on small molecules, ωB97M-V missed three of our five marks. Its reaction enthalpies are off by 7 kJ/mol on average (8%) in 27 cases with no transition metal, which passed, and by 20 (24%) in 14 with one, which missed. Its 16 rates of abstraction are off threefold on average, which passed. Its 12 other rates are off twentyfold, and their changes between like cases by 106%, which missed. The worst are its only two of transition metals: Ti(NMe2)4 with NH3 is ten million times too slow, for no known reason, and Fe(CO)4 with H2, which changes spin, 20,000 times too fast. Its 20 activation energies are off by 7 kJ/mol (42%), which missed. In that order CCSD(T), which lacks that Ti case, is off by 6%, 16%, elevenfold, eightfold and 21%. Four more cases have no calculated rate. Nearly all the rates are of silanes and germanes, and none is of Mo, W, Ru, Rh or Ir, nor of an exchange between centres, a silylation, an addition to an oxo or a transfer of O.", "In 47 random cases with a rate, most of them small, a separate search from other random starts gave one over ten times higher in 1 (2%), by 300,000 times, and over ten times lower in 2.", "DFT refines only the potential's lowest saddle for a stage, unless that fails. ", "No site's model was checked against a measurement on a surface. So a small difference between two sites may be chance."], "molecules": {"HfI4": {"spin": "singlet", "reacting_bonds": ["Hf–I 2.64 Å, order 1.26"], "charges_e": ["Hf +0.39"], "dipole_D": 0.0, "symmetry_number": 12}, "Si(OSiH3)3": {"spin": "doublet", "dipole_D": 0.33, "symmetry_number": 3}, "HfI3": {"spin": "doublet", "charges_e": ["Hf +0.37"], "dipole_D": 0.01, "symmetry_number": 6}, "SiI(OSiH3)3": {"spin": "singlet", "reacting_bonds": ["Si–I 2.43 Å, order 1.07"], "charges_e": ["Si +0.53"], "dipole_D": 0.03, "symmetry_number": 3}}, "reaction_enthalpy_at_298_K_kJ_mol": {"ωB97M-V": -9.2, "PW6B95-D3(BJ)": 11.8, "PBE0-D3(BJ)": 9.9, "r²SCAN-D4": 16.2, "CCSD(T)": 11.1, "range": "25.4 kJ/mol, 218% of their mean size", "signs": "differ"}, "of_which_zero_point_kJ_mol": 4.0, "reaction_entropy_at_298_K_J_mol_K": 0.0, "ωB97M-V_reaction_free_energy_at_1_bar_kJ_mol": {"100 °C": -10.0, "200 °C": -11.2, "300 °C": -12.6, "400 °C": -14.0}, "paths": [{"whole_spin": "doublet", "tries": 336, "path": "The lowest that one search found. A lower one may exist.", "another_search": "Those tries were in two searches, and the other's path is 0.7 powers of ten slower at 300 °C in ωB97M-V.", "stages": [{"saddle_between": "the reactants' complex and the products' complex, by descents in DFT", "imaginary_mode_cm-1": "426i", "enthalpy_over_the_free_reactants_at_298_K_kJ_mol": {"ωB97M-V": -16.5, "PW6B95-D3(BJ)": -31.9, "PBE0-D3(BJ)": -24.0, "r²SCAN-D4": -5.0, "range": "26.9 kJ/mol, 139% of their mean size", "signs": "agree"}, "of_which_zero_point_kJ_mol": 5.1, "entropy_at_298_K_J_mol_K": -216.6, "parting": ["Hf–I 2.69 Å, order 0.96"], "forming": ["Si–I 2.65 Å, order 0.65"], "other_bonds_between_the_two": ["Hf–O 2.31 Å, order 0.29", "Hf–Si 3.42 Å, order 0.18"], "charge_on_the_first_reactants_atoms_e": -0.07, "spin_on_them": 0.6, "structure_Å": "Hf 0.00 0.00 0.00; I -2.08 0.63 1.61; I -0.55 0.02 -2.64; I 2.59 0.58 0.47; I 0.10 -2.63 0.56; Si -0.05 3.44 0.64; H -1.42 3.99 0.79; H 0.86 4.48 0.11; H 0.46 2.85 1.88; O -0.11 2.24 -0.56; Si -0.14 2.60 -2.21; O 1.32 3.06 -2.68; Si 2.86 2.55 -3.00; H 3.27 3.17 -4.29; H 3.76 3.00 -1.91; H 2.88 1.07 -3.13; O -1.18 3.84 -2.38; Si -2.80 4.04 -2.10; H -3.29 2.91 -1.26; H -2.99 5.33 -1.40; H -3.51 4.05 -3.40"}], "lowest_complexes_found": [{"what": "the reactants' complex", "enthalpy_over_the_free_reactants_at_298_K_kJ_mol": {"ωB97M-V": -72.7, "PW6B95-D3(BJ)": -96.0, "PBE0-D3(BJ)": -83.6, "r²SCAN-D4": -62.4, "range": "33.6 kJ/mol, 43% of their mean size", "signs": "agree"}, "entropy_at_298_K_J_mol_K": -212.9, "parting": ["Hf–I 2.66 Å, order 1.17"], "forming": ["Si–I 3.45 Å, order 0.06"], "other_bonds_between_the_two": ["Hf–Si 2.96 Å, order 0.40"], "charge_on_the_first_reactants_atoms_e": 0.12, "spin_on_them": 0.47}]}], "rates": {"°C": [100, 200, 300, 400], "log10_rate_constant_cm3_per_molecule_and_s": {"ωB97M-V": [-15.3, -15.6, -15.6, -15.7], "PW6B95-D3(BJ)": [-13.2, -13.9, -14.2, -14.5], "PBE0-D3(BJ)": [-14.3, -14.7, -15.0, -15.1], "r²SCAN-D4": [-17.0, -16.8, -16.7, -16.6], "range": [3.8, 2.9, 2.5, 2.1]}, "ωB97M-V_log10_chance_per_collision": [-5.6, -5.9, -6.0, -6.1], "ωB97M-V_limited_at_300_°C_by": "a saddle", "ωB97M-V_tunnelling_factor_at_the_highest_saddle": [1.0, 1.0, 1.0, 1.0]}, "doubts": ["An open 5d shell has strong spin–orbit coupling, which is left out, and can move these energies by tens of kJ/mol.", "Some of these results are doubtful; see the notes after them."], "notes_on_the_results": {"doubts": ["The highest saddle is also held by another of the model's groups (Hf–O 2.31 Å, order 0.29). Unless that is a neighbouring group of the site itself, a surface may not offer it, so the saddle may lie too low.", "Its highest saddle lies below the free reactants in electronic energy, where transition-state theory overstates the rate. No barrier was sought on the way into the complex before it."]}, "run_times": ["search over shapes, conformers and spins, with the learned potential OrbMol-v2, 4 runs (4 to 17 atoms): 10 to 74 s each on 4 vCPUs (AMD EPYC, Intel Xeon).", "ωB97X-D3(BJ) relaxations and vibrations, and single points in four functionals, in PySCF, 2 runs (5 to 16 atoms): 308 to 1,794 s each on 8 vCPUs (AMD EPYC).", "ωB97X-D3(BJ) relaxations and vibrations, and single points in four functionals, in PySCF, 2 runs (4 to 17 atoms): 562 to 1,228 s each on 16 vCPUs (AMD EPYC, Intel Xeon).", "search for a reaction's path, with the learned potential OrbMol-v2, 2 runs (21 atoms): 804 to 1,309 s each on 16 vCPUs (AMD EPYC).", "ωB97X-D3(BJ) saddle search and vibrations, and single points in four functionals, in PySCF, 2 runs (21 atoms): 22,114 to 23,558 s each on 32 vCPUs (AMD EPYC).", "ωB97X-D3(BJ) relaxation of a complex, its vibrations, and single points in four functionals, in PySCF, 2 runs (21 atoms): 8,053 to 9,076 s each on 32 vCPUs (AMD EPYC).", "CCSD(T) in a triple-zeta basis, and MP2 in that and a quadruple-zeta one, in PySCF, 2 runs (4 to 5 atoms): 1,367 to 2,477 s each on 16 vCPUs (AMD EPYC, Intel Xeon).", "CCSD(T) in a triple-zeta basis, and MP2 in that and a quadruple-zeta one, in PySCF, 2 runs (16 to 17 atoms): 3,298 to 6,995 s each on 32 vCPUs (AMD EPYC)."]}